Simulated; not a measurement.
{"formula": "Ti3Ru4Al", "space_group": "R-3m", "property": "Bader charges", "method": {"name": "r²SCAN, with Bader's analysis of the density", "program": "our DFT code", "known_error": "In our tests on over 100 crystals, our DFT code's and VASP's mean charges of an element differed by 0.01 e in the median, and by about 0.3 e at most, in perchlorates, where our DFT code's match a calculation with all the electrons."}, "notes": ["Sites are numbered by element in the order of the structure's list, and are given only where an element's atoms differ by 0.05 e or more.", "A Bader charge is not an oxidation state: in a salt it's usually smaller, and in an alloy it also counts how the atoms share the space.", "Our own script averages the atoms' charges, and gives any maximum of the density on a bond between two like atoms of a non-metal or metalloid to those atoms.", "Electrons between the atoms, as in an electride, count as an atom's unless the density has a maximum there."], "structure": {"cell": {"a": 4.312, "c": 21.036}, "sites": [["Ti", "3a", 0, 0, 0], ["Ti", "6c", 0, 0, 0.2465], ["Ru", "6c", 0, 0, 0.1234], ["Ru", "6c", 0, 0, 0.3745], ["Al", "3b", 0, 0, 0.5]], "relaxed_in": "r²SCAN", "starting_structure": "a guess, made by putting other elements into a known structure and scaling its cell"}, "values": {"mean_charges_e": {"Ti": 1.45, "Ru": -1.55, "Al": 1.83}, "charges_of_unlike_sites_e": {"Ru1": -1.67, "Ru2": -1.43}, "mean_basin_volumes_Å3": {"Ti": 9.0, "Ru": 20.0, "Al": 6.0}}, "ground_state": {"method": "r²SCAN", "program": "our DFT code", "energy_above_hull_meV_per_atom": 7, "magnetic_order": "none"}, "notes_on_the_results": {"notes": ["The remaining notes are on the crystal's structure and ground state.", "The crystal lies 7 meV per atom above another structure of this formula, one built by analogy with a form of Ru₄AlSi₃, in space group I4/mmm."]}, "run_times": {"this_property": ["Our DFT code, r²SCAN single point with Bader charges (8 atoms, 864 k-points): 28 s on 4 vCPUs (Intel Xeon)."]}}